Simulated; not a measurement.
{"formula": "Ti6AgBi2", "space_group": "P-62m", "property": "altermagnetism and spin splitting", "method": {"name": "r²SCAN", "program": "dft", "known_error": "Its classing of a given order agreed with a second analysis for all 137 antiferromagnets in our tests, so it is as sure as the calculated order and structure."}, "notes": ["The values leave out spin–orbit coupling."], "caution": "The crystal's structure or ground state is in some doubt; see the notes after the results.", "structure": {"cell": {"a": 7.401, "c": 3.657}, "sites": [["Ti", "3f", 0.3956, 0, 0], ["Ti", "3g", 0.752, 0, 0.5], ["Ag", "1a", 0, 0, 0], ["Bi", "2d", "1/3", "2/3", 0.5]], "relaxed_in": "r²SCAN", "starting_structure": "a guess, made by putting other elements into a known structure and scaling its cell"}, "values": {"is_altermagnet": false, "largest_spin_moment_within_a_sphere_μB": 0.49}, "ground_state": {"method": "r²SCAN", "program": "dft", "energy_above_hull_meV_per_atom": 143, "magnetic_order": "antiferromagnetic", "kind_of_order_is_decided_in_this_method": false}, "notes_on_the_results": {"notes": ["In the calculated order, spins are parallel out to 3.66 Å, and opposed in 2/3 of the Ti1–Ti1 pairs at 3.94 Å and in none at 5.07 Å. An element's sites are numbered as they come in the structure. The real crystal's pattern can be another.", "It isn't an altermagnet, since a translation takes one spin's atoms to the other's, which makes the two spins' bands the same at every k-point. None of the orders that were searched is one.", "The remaining notes are on the crystal's structure and ground state.", "The magnetic order is undecided, since the lowest states are too close to rank with confidence. DFT often gives a metal weak moments that the real one lacks, so this one's may not be real."]}}